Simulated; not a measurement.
{"material": "P-62m NaO(10-10) on Fd-3m C(110)", "family": "junctions of semiconductors and insulators", "design": {"substrate": "C", "film": "NaO", "fit": 1}, "method": "One abrupt interface between two stoichiometric slabs in vacuum, at 0 K, with the film strained to the substrate. Indices are on the axes of each space group's standard setting. Each crystal was relaxed beforehand in r²SCAN+rVV10 in VASP. The learned potential PET-MAD ranked its faces and endings, and with D3 chose the arrangement, and but for magnetic metals and some other magnets set the film's thinning and inner displacements and each slab's far face, which DFT holds as they are. r²SCAN+rVV10 in our DFT code (PAW, 480 eV, dipole correction) relaxed up to 6 Å on each side of the interface, and the same atoms of each slab alone, for up to three pairs of endings. The values are those of the pair with the highest work of separation less the cost of its two cuts, which is the potential's. A bare slab of diamond, Si, Ge or SiC is then run again, as a single point, from alternating spins on its atoms that lack a fourth neighbour. If that lowers it by over 0.02 J/m², the joined cell is run from the same start. A cell that spin lowers by over 0.005 J/m², and leaves with a force of over 0.3 eV/Å, is relaxed again with it, and each cell's lowest state counts. That is done for the first pair of endings, and for any other that trails it by less than the first's bare slabs gain plus 0.15 J/m², and their ranking then counts each joined cell's gain too. Band edges are those of the unstrained bulk crystals in HSE06, plus any spin–orbit shift, lined up by the atoms' potentials in each slab's middle, and followed to the interface along any field there.", "check_against_measurements": {"summary": "The valence offsets were compared with published measurements on 103 pairs, whatever face was measured, and the conduction offsets on 40, many of them derived from measured gaps. They were 0.91 and 0.93 eV off (root mean square). Half of the valence offsets were within 0.38 eV, but 19 missed by over 1 eV, and the worst by 3.9 eV. Sorted afterwards, those with a face that is said to be made neutral by a partly filled plane, or with a warning of a field, did no better than predicting no change, and those with a gap of over 6 eV were about 1.2 eV off. The work and the dipole are unchecked. About a fifth of the library was added after this comparison: most of its magnets, ordered alloys and semimetals, every crystal of over 24 atoms, and those with Pr, Nd or a noble gas.", "properties": {"valence offset": {"bar": "missed, with a mean error in a change of 0.92 eV, against a bar of 0.35 and 1.76 for predicting no change", "least_change_taken_as_resolved": "0.95 eV"}, "conduction offset": {"bar": "missed, with a mean error in a change of 0.70 eV, against a bar of 0.35 and 1.42 for predicting no change", "least_change_taken_as_resolved": "0.95 eV"}}}, "known_limit": "Our DFT code often warns that a k-mesh, which is shifted off Γ, lacks the crystal's symmetry. For 107 bulk crystals with that warning, the HSE06 gaps were within 0.1 eV of VASP's. Its effect on the slabs is untested.", "warnings": ["Nothing tests how far the two crystals would react in time, or whether this interface could be grown. Other faces, endings or oxygen contents can give very different values."], "caution": "Some of these results are doubtful; see the notes after them.", "substrate": {"formula": "C", "space_group": "Fd-3m", "lattice_lengths_A": [3.559, 3.559, 3.559], "face": "(110)", "cells_in_the_ending": 1, "outer_planes_before_relaxing": "C₂, C₂ at 1.3 Å, C₂ at 2.5 Å", "hse06_gap_eV": 5.3, "r2scan_rvv10_gap_without_spin_orbit_coupling_eV": 4.34, "spin_orbit_coupling_included": false, "bare_ionisation_energy_eV": 6.66, "bare_electron_affinity_eV": 1.35}, "film": {"formula": "NaO", "space_group": "P-62m", "lattice_lengths_A": [6.106, 6.106, 4.4], "face": "(10-10)", "cells_in_the_ending": 1, "outer_planes_before_relaxing": "NaO₂, Na at 0.3 Å, Na₂O₂ at 1.9 Å", "on_the_relaxed_bare_face": "each element's outermost atom lies at a depth of 0.0 Å for Na and 0.2 Å for O", "note": "The lattice lengths are the unstrained crystal's, and the bare levels the strained film's.", "hse06_gap_eV": 3.98, "r2scan_rvv10_gap_without_spin_orbit_coupling_eV": 2.45, "spin_orbit_coupling_included": false, "bare_ionisation_energy_eV": 4.43, "bare_electron_affinity_eV": 0.46}, "fit": "1 cell of NaO(10-10) on 3 of C(110), with [0001] along [1-1-2], in 26.9 Å² and 120 atoms; the film is strained by +1.0% and −0.9% in the plane and +0.1% along its normal", "values": {"valence_offset_eV": -1.37, "conduction_offset_eV": -2.7, "work_of_separation_J_per_m2": 1.3, "shortest_distance_across_A": 1.46, "interface_dipole_eV": -3.59, "alignment": "staggered (type II), with the lower conduction edge in NaO and the higher valence edge in C"}, "standard_errors": {}, "definitions": {"valence_offset_eV": "The film's valence edge less the substrate's.", "conduction_offset_eV": "The film's conduction edge less the substrate's.", "work_of_separation_J_per_m2": "The energy to part the interface into two relaxed slabs, with the film still strained.", "shortest_distance_across_A": "The shortest distance between an atom of the substrate and one of the film.", "interface_dipole_eV": "How far joining raises the film's levels against the substrate's, from where a common vacuum level puts them."}, "search": ["the learned potential PET-MAD, with D3's dispersion, relaxed 32 placings, and has a work of separation of 1.80 J/m² for this one", "C ends, before relaxing and in one cell of its face, in C₂, C₂ at 1.3 Å, C₂ at 2.5 Å", "NaO ends, before relaxing and in one cell of its face, in NaO₂, Na at 0.3 Å, Na₂O₂ at 1.9 Å", "the far face of C, away from the interface, is capped with hydrogen, which the count of atoms includes"], "other_endings": [], "bonding": "shortest distance across 1.46 Å (O–C, the film's atom first); contacts within 1.17 times their covalent radii and 0.7 Å of both atoms' shortest: O–C 3.7 per nm² at 1.46 Å, Na–C 26.1 per nm² at 2.46–2.76 Å", "structure": {"cell_A": [[2.516, 3.559, 0.0], [-5.033, 3.559, 0.0], [0.0, 0.0, 48.0]], "symbols": "C C C C C C C C C C C C C C C C C C C C C C H H C C C C C C C C C C C C C C C C C C C C C C H H C C C C C C C C C C C C C C C C C C C C C C H H Na O O Na Na Na O O Na O O Na Na O O Na Na Na O O Na O O Na Na O O Na Na Na O O Na O O Na Na O O Na Na Na O O Na O O Na", "substrate_atoms": 72, "positions_from_the_learned_potential_A": [[-1.26, 6.21, 7.46], [-2.52, 5.36, 7.46], [-2.52, 4.44, 8.69], [-1.26, 3.56, 8.69], [-1.26, 6.23, 9.95], [-2.52, 5.34, 9.95], [-2.52, 4.45, 11.2], [-1.26, 3.56, 11.2], [-3.77, 2.67, 12.46], [-2.52, 5.34, 12.46], [-2.52, 4.45, 13.72], [-1.26, 3.56, 13.72], [-3.77, 2.67, 14.98], [-2.52, 5.34, 14.98], [-2.52, 4.45, 16.24], [-1.26, 3.56, 16.24], [-1.26, 6.23, 17.49], [-2.52, 5.34, 17.49], [-2.52, 4.42, 18.76], [-1.26, 3.58, 18.78], [-1.27, 6.2, 19.96], [-2.51, 5.47, 19.87], [-3.78, 3.25, 6.55], [-2.52, 4.76, 6.55], [1.26, 2.65, 7.46], [-0.0, 1.8, 7.46], [-0.0, 0.89, 8.69], [-3.78, 3.56, 8.69], [1.26, 2.67, 9.95], [0.0, 1.78, 9.95], [0.0, 0.89, 11.2], [-3.77, 3.56, 11.2], [1.26, 2.67, 12.46], [0.0, 1.78, 12.46], [-0.0, 0.89, 13.72], [-3.77, 3.56, 13.72], [1.26, 2.67, 14.98], [0.0, 1.78, 14.98], [0.0, 0.89, 16.24], [-3.77, 3.56, 16.24], [1.26, 2.67, 17.48], [0.0, 1.78, 17.49], [0.0, 0.86, 18.77], [-3.77, 3.57, 18.77], [1.26, 2.56, 19.83], [-0.01, 1.88, 19.88], [1.26, 3.25, 6.55], [-0.0, 1.2, 6.55], [-1.26, 2.65, 7.46], [-2.52, 1.8, 7.46], [-0.0, 4.44, 8.69], [1.26, 3.56, 8.69], [-1.26, 2.67, 9.95], [0.0, 5.34, 9.95], [0.0, 4.45, 11.2], [1.26, 3.56, 11.2], [-1.26, 2.67, 12.46], [0.0, 5.34, 12.46], [0.0, 4.45, 13.72], [1.26, 3.56, 13.72], [-1.26, 2.67, 14.98], [0.0, 5.34, 14.98], [0.0, 4.45, 16.24], [1.26, 3.56, 16.24], [-1.26, 2.67, 17.48], [-2.52, 1.78, 17.5], [-0.0, 4.44, 18.76], [1.25, 3.6, 18.77], [-1.23, 2.58, 19.87], [-2.52, 1.83, 20.02], [-1.26, 3.25, 6.55], [-0.0, 4.76, 6.55], [0.11, 2.29, 41.45], [-2.77, 6.08, 41.23], [-4.42, 3.75, 41.25], [-0.67, 5.51, 41.22], [1.71, 3.84, 39.52], [-2.89, 4.41, 39.6], [-0.61, 3.73, 39.7], [-1.49, 2.49, 39.69], [-0.56, 5.44, 38.02], [-2.75, 6.04, 37.81], [-4.38, 3.73, 37.81], [-0.13, 2.47, 37.67], [-2.66, 4.24, 36.24], [-0.27, 4.28, 36.07], [-1.85, 1.94, 36.08], [1.95, 3.65, 35.9], [-0.8, 5.61, 34.31], [-0.37, 2.63, 34.31], [-3.12, 5.5, 34.31], [-4.03, 4.28, 34.31], [1.95, 3.65, 32.72], [-0.27, 4.28, 32.55], [-1.85, 1.94, 32.54], [-2.66, 4.25, 32.38], [-0.14, 2.47, 30.95], [-2.79, 6.06, 30.78], [-4.36, 3.72, 30.78], [-0.56, 5.43, 30.61], [1.72, 3.83, 29.02], [-2.89, 4.41, 29.02], [-0.6, 3.72, 29.02], [-1.51, 2.5, 29.02], [-0.56, 5.43, 27.43], [-2.79, 6.06, 27.25], [-4.36, 3.72, 27.25], [-0.14, 2.47, 27.08], [-2.66, 4.26, 25.71], [-0.24, 4.27, 25.48], [-1.87, 1.96, 25.51], [1.94, 3.68, 25.31], [-0.92, 5.72, 23.95], [-0.32, 2.61, 23.7], [-3.11, 5.57, 23.61], [-3.98, 4.33, 23.74], [2.09, 3.74, 21.93], [0.02, 4.56, 21.2], [-2.03, 1.81, 22.35], [-2.4, 4.06, 21.88]], "relaxed_positions_A": [[-1.26, 6.21, 7.46], [-2.52, 5.36, 7.46], [-2.52, 4.44, 8.69], [-1.26, 3.56, 8.69], [-1.26, 6.23, 9.95], [-2.52, 5.34, 9.95], [-2.52, 4.45, 11.2], [-1.26, 3.56, 11.2], [-3.77, 2.67, 12.46], [-2.52, 5.34, 12.46], [-2.52, 4.45, 13.72], [-1.26, 3.56, 13.72], [-3.77, 2.67, 14.98], [-2.52, 5.34, 14.98], [-2.52, 4.45, 16.24], [-1.26, 3.56, 16.24], [-1.26, 6.23, 17.5], [-2.52, 5.34, 17.49], [-2.52, 4.42, 18.77], [-1.26, 3.58, 18.77], [-1.28, 6.22, 20.01], [-2.51, 5.45, 19.88], [-3.78, 3.25, 6.55], [-2.52, 4.76, 6.55], [1.26, 2.65, 7.46], [-0.0, 1.8, 7.46], [-0.0, 0.89, 8.69], [-3.78, 3.56, 8.69], [1.26, 2.67, 9.95], [0.0, 1.78, 9.95], [0.0, 0.89, 11.2], [-3.77, 3.56, 11.2], [1.26, 2.67, 12.46], [0.0, 1.78, 12.46], [0.0, 0.89, 13.72], [-3.77, 3.56, 13.72], [1.26, 2.67, 14.98], [0.0, 1.78, 14.98], [0.0, 0.89, 16.24], [-3.77, 3.56, 16.24], [1.25, 2.67, 17.49], [0.0, 1.78, 17.49], [0.01, 0.85, 18.76], [-3.77, 3.56, 18.78], [1.26, 2.56, 19.84], [0.01, 1.86, 19.88], [1.26, 3.25, 6.55], [-0.0, 1.2, 6.55], [-1.26, 2.65, 7.46], [-2.52, 1.8, 7.46], [-0.0, 4.44, 8.69], [1.26, 3.56, 8.69], [-1.26, 2.67, 9.95], [0.0, 5.34, 9.95], [0.0, 4.45, 11.2], [1.26, 3.56, 11.2], [-1.26, 2.67, 12.46], [0.0, 5.34, 12.46], [0.0, 4.45, 13.72], [1.26, 3.56, 13.72], [-1.26, 2.67, 14.98], [0.0, 5.34, 14.98], [0.0, 4.45, 16.24], [1.26, 3.56, 16.24], [-1.26, 2.66, 17.49], [-2.52, 1.78, 17.5], [-0.0, 4.45, 18.76], [1.25, 3.6, 18.77], [-1.23, 2.58, 19.87], [-2.53, 1.82, 20.01], [-1.26, 3.25, 6.55], [-0.0, 4.76, 6.55], [0.1, 2.33, 41.47], [-2.78, 6.11, 41.25], [-4.43, 3.79, 41.27], [-0.68, 5.55, 41.25], [1.7, 3.87, 39.55], [-2.9, 4.45, 39.63], [-0.62, 3.77, 39.72], [-1.5, 2.53, 39.72], [-0.57, 5.47, 38.05], [-2.76, 6.08, 37.83], [-4.39, 3.76, 37.83], [-0.15, 2.5, 37.7], [-2.67, 4.28, 36.27], [-0.28, 4.32, 36.1], [-1.86, 1.97, 36.1], [1.94, 3.68, 35.93], [-0.81, 5.65, 34.33], [-0.38, 2.67, 34.33], [-3.13, 5.54, 34.33], [-4.04, 4.32, 34.33], [1.94, 3.68, 32.74], [-0.28, 4.32, 32.57], [-1.86, 1.97, 32.57], [-2.67, 4.28, 32.4], [-0.15, 2.5, 30.97], [-2.8, 6.1, 30.8], [-4.37, 3.75, 30.81], [-0.57, 5.46, 30.63], [1.71, 3.87, 29.04], [-2.9, 4.45, 29.04], [-0.61, 3.76, 29.04], [-1.52, 2.54, 29.04], [-0.57, 5.46, 27.45], [-2.8, 6.1, 27.28], [-4.37, 3.75, 27.28], [-0.15, 2.5, 27.11], [-2.67, 4.29, 25.71], [-0.25, 4.3, 25.52], [-1.88, 1.99, 25.53], [1.94, 3.71, 25.3], [-0.91, 5.72, 23.94], [-0.28, 2.65, 23.64], [-3.1, 5.55, 23.68], [-3.98, 4.32, 23.75], [2.15, 3.7, 21.92], [0.02, 4.53, 21.2], [-1.99, 1.71, 22.39], [-2.44, 4.0, 21.87]], "largest_force_eV_per_A": 0.19}, "spins_of_the_dangling_bonds": ["from a start with alternating spins, and in our DFT code's spheres, the 6 atoms with dangling bonds on C's joining face keep 0.26 µB, of both signs, when it's bare, and 0.00 to 0.24 µB, of both signs, in the joined cell", "spin on the dangling bonds of its joining face lowers C's bare slab by 0.30 J/m², once it's relaxed again", "starting the dangling bonds with spin lowers the joined cell by 0.07 J/m², once it's relaxed again"], "notes_on_the_results": {"warnings": ["Alone, the slab of C has states deep in its gap, as a face that isn't fully reconstructed does. Its bare levels, the dipole and the work may therefore be far from a real surface's, and so may the line-up where the crystals hardly bond.", "The dangling bonds' spins were started only in the collinear ways that the method names, on structures that were found without them. r²SCAN often favours magnetism too much, and the real face may have none."]}, "run_times": ["structure search with the learned potential PET-MAD and D3 (120 atoms): 509 s on 16 vCPUs (AMD EPYC).", "r²SCAN+rVV10 potentials and edges of a bulk crystal in our DFT code, 2 runs (2 to 12 atoms): 7 s each on 16 vCPUs (AMD EPYC).", "HSE06 band edges of a bulk crystal in our DFT code, 2 runs (2 to 12 atoms): 4 to 8 s each on 16 vCPUs (AMD EPYC).", "r²SCAN+rVV10 relaxation of a slab in our DFT code, 3 runs (48 to 120 atoms): 89 to 198 s each on 16 vCPUs (AMD EPYC, Intel Xeon).", "r²SCAN+rVV10 single point of a slab in our DFT code, 3 runs (48 to 120 atoms): 16 to 118 s each on 16 vCPUs (AMD EPYC).", "r²SCAN+rVV10 single point of a slab, from further starts of its spins, in our DFT code, 4 runs (72 to 120 atoms): 30 to 202 s each on 16 vCPUs (AMD EPYC, Intel Xeon).", "r²SCAN+rVV10 relaxation of a slab, from further starts of its spins, in our DFT code, 2 runs (72 to 120 atoms): 322 to 2,037 s each on 16 vCPUs (Intel Xeon).", "HSE06 band edges of C, at listed points and over the zone, in our DFT code (2 atoms): 6 s on 16 vCPUs (AMD EPYC).", "HSE06 band edges of NaO, at listed points and over the zone, in our DFT code (12 atoms): 15 s on 16 vCPUs (AMD EPYC)."]}